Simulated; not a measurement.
{"formula": "AcB2O4Br", "space_group": "P-1", "property": "orbital make-up of the electronic states", "method": {"name": "r²SCAN, with Löwdin's projections of the states", "program": "our DFT code", "known_error": "In our tests on 61 crystals, our DFT code and VASP agreed within 0.05 eV on a centre and 1 point on a share nine times in ten, but another choice of orbitals often changes a share by 10 to 60% of itself, and typically moves a centre by 0.1 eV, or by 0.3 for an early metal's d and 0.7 for a metal's p."}, "notes": ["Our DFT code projects the states on free atoms' orbitals, made orthogonal by Löwdin's method, and our own script averages over energy, so counts and shares are approximate.", "A shell's centre is the mean energy of the middle 80% of its filled states, over all its element's atoms, and its marks are the means around their 10% and 90% points. Its count includes its share of the bonds, so a formally empty shell has one too.", "What a shell has below the lowest energy that is counted, as in the 2s bands of N, O and F, is left out, so its count can be short.", "Energies are from the valence-band top, and states are counted down to −12 eV. A shell may have gaps between its marks, so its centre is a mean and needn't be a level. Weight in a distant band can pull a mark far out, and the centre too.", "The shares of the highest filled and the lowest empty state are means over any states that are degenerate with them. Those within 0.3 eV can differ, since a flatter band nearby can outweigh that state.", "The rest of the states lies in shells that aren't named, such as most elements' outer s, or in no orbital, as between the atoms. Most metals' empty p shells aren't projected on, so their neighbours' counts and shares take in part of that weight.", "The d shell of Ac is wide enough to take in part of the neighbours' states, so its weight in the filled states can be too high.", "The f shell of Ac is empty in the free atom, so its count is mixed in from other states, and its weight in the filled states depends much on the projection.", "r²SCAN puts the empty f levels of Ac too low, so their share of the lowest empty states can be too high.", "These states are calculated without spin–orbit coupling, which would split Br 4p.", "The remaining notes are on the crystal's structure and ground state.", "The gap in r²SCAN is typically 20 to 30% too narrow, by our tests."], "values": {"filled_shells": {"Ac 6d": {"electrons_per_atom": 1.1, "centre_eV": -3.16, "lower_mark_eV": -5.9, "upper_mark_eV": -1.3}, "Ac 5f": {"electrons_per_atom": 0.4, "centre_eV": -2.72, "lower_mark_eV": -5.8, "upper_mark_eV": -1.0}, "B 2p": {"electrons_per_atom": 1.1, "centre_eV": -6.06, "lower_mark_eV": -9.0, "upper_mark_eV": -3.4}, "O 2p": {"electrons_per_atom": 4.8, "centre_eV": -4.06, "lower_mark_eV": -8.3, "upper_mark_eV": -1.8}, "Br 4p": {"electrons_per_atom": 5.3, "centre_eV": -1.26, "lower_mark_eV": -2.2, "upper_mark_eV": -0.4}}, "shares_within_0.3_eV_of_the_valence_band_top_percent": {"Br 4p": 92, "O 2p": 3, "Ac 6d": 2, "Ac 5f": 2, "the rest": 1}, "shares_within_0.3_eV_of_the_conduction_band_bottom_percent": {"B 2p": 56, "Ac 6d": 19, "O 2p": 8, "Ac 5f": 5, "Br 4p": 1, "the rest": 11}, "shares_of_the_highest_filled_state_percent": {"Br 4p": 93, "O 2p": 3, "Ac 6d": 2, "Ac 5f": 2, "the rest": 1}, "shares_of_the_lowest_empty_state_percent": {"B 2p": 55, "Ac 6d": 21, "O 2p": 6, "Ac 5f": 6, "the rest": 12}}, "structure": {"cell": {"a": 4.308, "b": 6.789, "c": 8.736, "alpha": 81.81, "beta": 89.7, "gamma": 72.13}, "sites": [["Ac", "2i", 0.2211, 0.0301, 0.2155], ["B", "2i", 0.1603, 0.3524, 0.8606], ["B", "2i", 0.4415, 0.4401, 0.1803], ["O", "2i", 0.1062, 0.469, 0.1671], ["O", "2i", 0.1603, 0.1583, 0.9181], ["O", "2i", 0.3659, 0.7563, 0.8035], ["O", "2i", 0.4669, 0.3793, 0.8329], ["Br", "2i", 0.1447, 0.2176, 0.5416]], "relaxed_in": "r²SCAN", "starting_structure": "a guess, made by putting other elements into another crystal's structure, and relaxing or resizing it with learned potentials"}, "ground_state": {"method": "r²SCAN", "program": "our DFT code", "energy_above_hull_meV_per_atom": 0, "magnetic_order": "none"}, "run_times": {"this_property": ["Our DFT code, r²SCAN single point with density of states (16 atoms, 72 k-points, 882-point k-mesh for the density of states): 1.8 min on 16 vCPUs (Intel Xeon)."]}}